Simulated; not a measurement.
{"reaction": "Rh(CH2CHCH2)3 + CH3CH2OH → Rh(CH2CHCH2)2(CH3CH2O) + CH3CHCH2", "what": "Protolysis in the gas: the CH3CH2O of CH3CH2OH takes the place of CH2CHCH2 on Rh, and that leaves with its H.", "abbreviations": {"CH2CHCH2": "allyl"}, "about": "One reaction of two uncharged molecules in the gas. The first is a precursor for atomic layer or chemical vapour deposition, a fragment of one or the product of its earlier exchanges, and the other a co-reactant, etchant, by-product or radical that it may meet. Such reactions run where doses overlap, and are only analogues of those on a surface. The reaction was listed by rule, so the same pair may react faster in another way, and its molecules may never have been made. Each is taken as a monomer, though some, such as BH3 and many of Al's, dimerise. Formulas show which atoms are joined, and no multiple bonds.", "method": {"program": "PySCF 2.15.1, in Gaussian basis sets with density fitting. Elements beyond Kr have scalar-relativistic core potentials, and lighter ones no relativity.", "search": "The learned potential OrbMol-v2 searched each molecule's shapes, conformers and spins. It sought the path from random guesses with the bonds half made, and by drawing the free molecules together, and followed each saddle down on both sides. Isomers of one complex are taken to interconvert freely.", "structures": "The lowest few forms of each molecule and the lowest path's saddles were relaxed in ωB97X-D3(BJ), in def2-TZVP with def2-SVP on C and H. So were that path's intermediates, and the reactants' complex and the deepest one where the potential binds them by over 34 kJ/mol, in one whole spin. That functional also gave the harmonic vibrations (by finite differences), the dipoles, the Mayer bond orders and the Hirshfeld charges, whose free atoms are spherical, spin-restricted Hartree–Fock ones.", "energies": "Single points on those structures in def2-TZVPD, with no counterpoise correction. ωB97M-V is the main method, and each molecule has the spin that is lowest in it. Open shells are unrestricted, and so is a singlet saddle, pair's complex or molecule with a partly filled d shell, where ωB97X-D3(BJ) finds that lower. Those states were tested for stability only in that functional, from which the others start. The d⁰ molecules of Cr, Ru and Os were tested too, unless a doubt says otherwise, but are taken as open shells only where all four functionals prefer that by 8 kJ/mol or more, since exact exchange favours it. Other singlet molecules are restricted and untested. r²SCAN has no exact exchange, and usually puts barriers too low. Spin–orbit coupling is left out, but for the levels of free O, OH and halogen atoms, which are from separate first-order PBE0 runs in our DFT code.", "thermal_terms": "Ideal gases at 1 bar, of rigid rotors with unscaled harmonic vibrations, each in one conformer. The entropy of modes under about 100 cm⁻¹ is damped by Grimme's formula. All the methods share these terms.", "rates": "Transition-state theory from the free reactants over each saddle, with Eckart's tunnelling. That is in series with their meeting, as hard spheres 5 Å across, and with the products' parting, by detailed balance with such a meeting (or for a single product, with its falling apart at kT/h). They're forward rates, in the limit of high pressure, with any complex in a steady state. An error of 10 kJ/mol changes one eightfold at 300 °C. The shared entropies' error can be tenfold too, and isn't in the spread."}, "known_errors": ["Against measurements on small molecules, ωB97M-V missed three of our five marks. Its reaction enthalpies are off by 7 kJ/mol on average (8%) in 27 cases with no transition metal, which passed, and by 20 (24%) in 14 with one, which missed. Its 16 rates of abstraction are off threefold on average, which passed. Its 12 other rates are off twentyfold, and their changes between like cases by 106%, which missed. The worst are its only two of transition metals: Ti(NMe2)4 with NH3 is ten million times too slow, for no known reason, and Fe(CO)4 with H2, which changes spin, 20,000 times too fast. Its 20 activation energies are off by 7 kJ/mol (42%), which missed. In that order CCSD(T), which lacks that Ti case, is off by 6%, 16%, elevenfold, eightfold and 21%. Four more cases have no calculated rate. Nearly all the rates are of silanes and germanes, and none is of Mo, W, Ru, Rh or Ir, nor of an exchange between centres, a silylation, an addition to an oxo or a transfer of O.", "In 47 random cases with a rate, most of them small, a separate search from other random starts gave one over ten times higher in 1 (2%), by 300,000 times, and over ten times lower in 2.", "DFT refines only the potential's lowest saddle for a stage, unless that fails. "], "molecules": {"Rh(CH2CHCH2)3": {"spin": "singlet", "reacting_bonds": ["Rh–C 2.13 Å, order 0.49; summed over that group's 3 donor atoms, 1.77"], "charges_e": ["Rh +0.39"], "dipole_D": 0.42, "symmetry_number": 1}, "CH3CH2OH": {"spin": "singlet", "reacting_bonds": ["H–O 0.96 Å, order 0.98"], "dipole_D": 1.66, "symmetry_number": 1}, "Rh(CH2CHCH2)2(CH3CH2O)": {"spin": "singlet", "reacting_bonds": ["Rh–O 2.00 Å, order 0.63"], "charges_e": ["Rh +0.44"], "dipole_D": 3.45, "symmetry_number": 1}, "CH3CHCH2": {"spin": "singlet", "reacting_bonds": ["H–C 1.10 Å, order 0.96"], "dipole_D": 0.39, "symmetry_number": 1}}, "reaction_enthalpy_at_298_K_kJ_mol": {"ωB97M-V": 60.9, "PW6B95-D3(BJ)": 55.3, "PBE0-D3(BJ)": 64.5, "r²SCAN-D4": 51.8, "range": "12.7 kJ/mol, 22% of their mean size", "signs": "agree"}, "of_which_zero_point_kJ_mol": -4.8, "reaction_entropy_at_298_K_J_mol_K": 17.3, "ωB97M-V_reaction_free_energy_at_1_bar_kJ_mol": {"100 °C": 54.8, "200 °C": 53.8, "300 °C": 52.9, "400 °C": 52.2}, "paths": [{"whole_spin": "singlet", "tries": 200, "path": "The lowest found. A lower one may exist.", "stages": [{"saddle_between": "the reactants' complex and the products' complex, by descents on the potential, whose saddle is like this one", "imaginary_mode_cm-1": "1305i", "enthalpy_over_the_free_reactants_at_298_K_kJ_mol": {"ωB97M-V": 50.2, "PW6B95-D3(BJ)": 51.5, "PBE0-D3(BJ)": 42.4, "r²SCAN-D4": 25.1, "range": "26.4 kJ/mol, 62% of their mean size", "signs": "agree"}, "of_which_zero_point_kJ_mol": -6.7, "entropy_at_298_K_J_mol_K": -185.9, "parting": ["Rh–C 2.30 Å, order 0.51; summed over that group's 3 donor atoms, 0.71", "H–O 1.27 Å, order 0.36"], "forming": ["Rh–O 2.12 Å, order 0.40", "H–C 1.34 Å, order 0.58"], "charge_on_the_first_reactants_atoms_e": 0.1, "structure_Å": "Rh 0.00 0.00 0.00; C -0.69 1.27 1.58; H 0.12 1.23 2.31; H -1.09 2.27 1.36; C -1.58 0.16 1.45; H -2.57 0.32 1.02; C -1.07 -1.15 1.53; H -1.72 -1.97 1.23; H -0.24 -1.38 2.21; C 0.32 -1.92 -1.21; H -0.34 -2.65 -0.73; H 0.04 -1.64 -2.23; C 1.69 -2.00 -0.93; H 2.35 -1.46 -1.62; C 2.30 -2.54 0.22; H 3.39 -2.70 0.18; H 1.75 -3.32 0.77; C -1.36 0.57 -1.52; H -2.38 0.86 -1.24; H -1.31 -0.14 -2.35; C -0.34 1.57 -1.39; H -0.57 2.52 -0.91; C 1.00 1.18 -1.56; H 1.27 0.45 -2.33; H 1.79 1.88 -1.27; C 3.62 0.40 2.49; H 4.47 1.09 2.45; H 4.01 -0.63 2.54; H 3.06 0.59 3.42; C 2.71 0.57 1.28; H 2.33 1.61 1.24; H 3.28 0.41 0.35; O 1.61 -0.32 1.34; H 2.06 -1.43 0.94"}], "lowest_complexes_found": [{"what": "the products' complex", "enthalpy_over_the_free_reactants_at_298_K_kJ_mol": {"ωB97M-V": -9.7, "PW6B95-D3(BJ)": -6.7, "PBE0-D3(BJ)": -2.9, "r²SCAN-D4": -19.8, "range": "16.9 kJ/mol, 173% of their mean size", "signs": "agree"}, "entropy_at_298_K_J_mol_K": -181.8, "parting": ["Rh–C 2.27 Å, order 0.47; summed over that group's 3 donor atoms, 0.94", "H–O 2.37 Å, order 0.00"], "forming": ["Rh–O 2.04 Å, order 0.60", "H–C 1.10 Å, order 0.95"], "charge_on_the_first_reactants_atoms_e": 0.31}]}], "rates": {"°C": [100, 200, 300, 400], "log10_rate_constant_cm3_per_molecule_and_s": {"ωB97M-V": [-23.2, -21.6, -20.5, -19.8], "PW6B95-D3(BJ)": [-23.4, -21.7, -20.6, -19.9], "PBE0-D3(BJ)": [-22.1, -20.8, -19.8, -19.2], "r²SCAN-D4": [-19.7, -18.8, -18.2, -17.8], "range": [3.7, 2.9, 2.4, 2.1]}, "ωB97M-V_log10_chance_per_collision": [-13.8, -12.2, -11.2, -10.4], "ωB97M-V_limited_at_300_°C_by": "a saddle", "ωB97M-V_tunnelling_factor_at_the_highest_saddle": [1.0, 1.0, 1.0, 1.0]}, "run_times": ["search over shapes, conformers and spins, with the learned potential OrbMol-v2, 2 runs (25 atoms): 197 to 241 s each on 16 vCPUs (AMD EPYC).", "ωB97X-D3(BJ) relaxations and vibrations, and single points in four functionals, in PySCF (25 atoms): 2,402 s on 8 vCPUs (AMD EPYC).", "search over shapes, conformers and spins, with the learned potential OrbMol-v2, 2 runs (9 atoms): 20 to 29 s each on 4 vCPUs (AMD EPYC, Intel Xeon).", "ωB97X-D3(BJ) relaxations and vibrations, and single points in four functionals, in PySCF, 2 runs (9 atoms): 112 to 117 s each on 4 vCPUs (AMD EPYC, Intel Xeon).", "ωB97X-D3(BJ) relaxations and vibrations, and single points in four functionals, in PySCF (25 atoms): 3,361 s on 16 vCPUs (AMD EPYC).", "search for a reaction's path, with the learned potential OrbMol-v2, 2 runs (34 atoms): 1,603 to 1,952 s each on 16 vCPUs (AMD EPYC).", "ωB97X-D3(BJ) saddle search and vibrations, and single points in four functionals, in PySCF (34 atoms): 7,031 s on 16 vCPUs (AMD EPYC).", "ωB97X-D3(BJ) relaxation of a complex, its vibrations, and single points in four functionals, in PySCF (34 atoms): 8,871 s on 16 vCPUs (AMD EPYC)."]}